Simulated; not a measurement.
{"formula": "K2AlP2S7", "space_group": "C2/m", "property": "effective masses", "method": {"name": "r²SCAN+rVV10 without spin–orbit coupling or phonons, as the bare bands' conductivity masses, averaged over each edge's carriers at 300 K", "program": "The DFT code and BoltzTraP2 26.3.1", "known_error": "In our tests against HSE06 with spin–orbit coupling, r²SCAN's mean masses were 8% off for the electrons of 12 semiconductors and 13% off for the holes of nine, which were mostly too light."}, "notes": ["A carrier's mass is the harmonic mean over directions.", "The distance to the next band is the least at one k-point, among the states within 0.1 eV of the edge.", "Coordinates of k are in the reciprocal axes of the conventional cell.", "The remaining notes are on the crystal's structure and ground state.", "The gap in r²SCAN+rVV10 is typically 20 to 30% too narrow, by our tests."], "structure": {"cell": {"a": 14.293, "b": 10.268, "c": 8.432, "beta": 110.07}, "sites": [["K", "8j", 0.1686, 0.2195, 0.66], ["Al", "4g", 0, 0.3158, 0], ["P", "4i", 0.0597, 0, 0.9419], ["P", "4i", 0.3924, 0, 0.6907], ["S", "4i", 0.0053, 0, 0.6922], ["S", "4i", 0.2687, 0, 0.4884], ["S", "4i", 0.3719, 0, 0.9266], ["S", "8j", 0.0268, 0.3328, 0.2925], ["S", "8j", 0.137, 0.1666, 0.0401]], "relaxed_in": "r²SCAN+rVV10", "starting_structure": "a guess, made by putting other elements into another crystal's structure, and relaxing or resizing it with learned potentials"}, "values": {"electron_mass_mₑ": 0.91, "electron_masses_by_direction_mₑ": {"along b": 0.37, "at 6° from c": 1.9, "at 6° from the normal to the bc plane": 21}, "electron_density_of_states_mass_mₑ": 2.4, "effective_density_of_conduction_states_at_300_K_per_cm3": 9.6e+19, "conduction_bottom_at": "Γ", "distance_to_the_next_conduction_band_eV": 0.5, "hole_mass_mₑ": 1.4, "hole_masses_by_direction_mₑ": {"along b": 0.58, "at 3° from the normal to the ab plane": 2.8, "at 3° from a": 19}, "hole_density_of_states_mass_mₑ": 2.9, "effective_density_of_valence_states_at_300_K_per_cm3": 1.3e+20, "valence_top_at": "zone-boundary point k = (1, 0, −0.5)", "distance_to_the_next_valence_band_eV": 0.04}, "ground_state": {"method": "r²SCAN+rVV10", "program": "dft", "energy_above_hull_meV_per_atom": 0, "magnetic_order": "none"}, "run_times": {"this_property": ["r²SCAN+rVV10 single point with band energies, 6 runs (24 atoms, 18 k-points): from 10 s (bands at 32 k-points) to 67 s (bands at 320 k-points) on 16 vCPUs, summing to 3.3 min.", "r²SCAN+rVV10 single point with band energies (24 atoms, 18 k-points, bands at 1 k-point): 8 s on 4 vCPUs (Intel Xeon).", "BoltzTraP2, band interpolation and Boltzmann transport (24 atoms, 5 bands, 643 irreducible k-points): 20 s on 4 vCPUs (AMD EPYC).", "Together these used 55 vCPU-minutes."]}}